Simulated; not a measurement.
{"film": "amorphous In–Ga–Zn oxide (In:Ga:Zn = 1:4:1)", "defect": "an oxygen vacancy", "series": "Oxygen vacancies in amorphous In–Ga–Zn oxide (In:Ga:Zn = 1:4:1), from site to site", "method": "Plane-wave PAW DFT in our DFT code, at the one k-point (¼, ¼, ¼) and at the film's own fixed lattice. r²SCAN found the structures, with the middle of a smooth cutoff at 330 eV in the searches and then at 540 eV. HSE06, DD-PBE0 and HISS are single points at those structures, at 510 eV. DD-PBE0 has 1/ε∞ = 0.294 of exact exchange, by the film's calculated ε∞, and HISS is a double range-separated hybrid. An even number of electrons was relaxed without spin, and then tested for a lower magnetic state in r²SCAN, but in the hybrids only at saddles with a narrow gap. \"HSE06, relaxed\" is no single point, but has each structure converged again in HSE06. At each charge DFT relaxed starting structures about the site, and for a full shell that stayed there a learned potential proposed more. The lowest form at the site was taken, which needn't be the lowest in the cell. Where hops were searched, it then settled, step by step, into any lower minimum that it reaches with its electrons kept, either over less than 0.2 eV or, if that minimum is no hop away, by a way no higher than its lowest hop. Values are for the settled form unless they say otherwise. A vacancy lies at that O site of the perfect film which is left over when all O are matched to those by the least movement, so it can move while trapped electrons stay on some of the same metals. An ionised one often settles at another site, and its main level then includes that move. Annealing, which wasn't done, would let an ionised one find lower sites and the glass close up further about it, and so raise its levels. A hop moves an O or H by over 1.5 Å to another site, or changes what an H is bonded to. It keeps any trapped electrons at every minimum and saddle on its way, and in r²SCAN has a barrier back of at least 0.15 eV. Its barrier is r²SCAN's highest saddle over the start, with no zero-point energy or correction for images. Where it has several, those within 0.1 eV of that one were tested too, and some lower ones, as where its prefactor is large. Its rate adds the waiting time over any of them that lengthens the wait by a quarter or more in some method. An untested one may still be the slowest. A rate is along that one way, and counts no time in any minimum but the start. A hop's end may fall further. A single hop may be undone, so these aren't the activation energies of diffusion. Climbing-image nudged elastic bands (NEBs) ran towards the likeliest neighbouring minima. A saddle was sought at each hump, and any that converged was relaxed down both sides, until saddles, or NEBs with no hump, joined the two ends, or a few rounds had run. The lowest hops found are given, with each sort of end in turn. Rates are from harmonic transition-state theory with quantum modes and no thermal expansion, times Skodje and Truhlar's tunnelling factor for a parabolic barrier. A prefactor is one saddle's rate divided by exp(−barrier/kT), so it includes the zero-point energy, which the barrier leaves out. Every method's rate has r²SCAN's prefactor, in which any other mode within 15 cm⁻¹ of zero counts as 15. The modes are the whole cell's, at the lower cutoff. Structures and charges are r²SCAN's. In, Ga and Zn count as bonded to O within 2.65, 2.35 and 2.5 Å, and to H within 2.45, 2.2 and 2.25. A bond to O is broken or made if it passes that by 0.15 Å on both sides. Coordinates are in Å from the O, the vacant site, the H or the middle of two H.", "film's_making": "The film is modelled by 8 cubic, periodic and stoichiometric cells of 174 atoms, with no surface and no hydrogen of their own. A learned potential cooled each from a melt, at 10 K/ps from 1,900 to 700 K, at no pressure. r²SCAN relaxed the cells to zero pressure, though a cube keeps a shear stress of about 1 GPa, and aged them: it put a vacancy (neutral, and +2) or a proton at each O, or a hydride beside each metal atom, relaxed, undid that and relaxed again, and kept any form that was over 0.04 eV lower with no O–O or metal–metal bond. A wider search can still find lower ones. A sputtered or ALD film isn't made so, and its structure may differ.", "known_errors": "At 34 sites r²SCAN's search was repeated with twice the effort and another seed. Of their 50 lowest barriers, 37 stayed within 0.05 eV. The rest moved by a median of 24%, and three several-fold, mostly as the defect began in another form. At the full cutoff and with opposite finite differences, 12 hops' r²SCAN prefactors moved by 0.08 of a decade (root mean square; 20%), but the harmonic approximation itself wasn't tested. Converged again in cells eight times as large, in r²SCAN at the lower cutoff, 61 barriers moved by 0.10 eV (root mean square; 12% of their mean), and most where the defect rearranges the film widely. Nine more had saddles whose filled level lay over r²SCAN's conduction edge or within 0.3 eV of it, and at least four of those ionised. Even with their electrons kept at the defect, the nine fell by 25% on average (17% in HSE06 at those structures), and two by over 75%. At the same structures, 31 r²SCAN barriers differed in VASP by 0.05 eV (root mean square; 6%). Against the RPA at the same structures, 36 barriers of defects with H were on average 12% lower in r²SCAN, and 7 to 8% in HSE06 and DD-PBE0, while HISS's scattered by 12%. For 24 of bare vacancies, the root mean square difference was 5% in HSE06 and DD-PBE0, 10% in r²SCAN and 14% in HISS. ", "lab_check": "We found no measured barrier or rate that is known to be this defect's, so these values are unchecked. Models of films' anneals and transistors' drift that were built on like calculations have missed their tests against measurements.", "cell": {"atoms": "In12 Ga48 Zn12 O102", "side_Å": 13.08, "film's_density_g/cm³": 5.53}, "site": "cell 6, site 131 (Ga3), an O that was chosen at random, apart from its cell's others, but its defect then led to a lower form of the cell, in which it needn't be a typical one", "charges": [{"charge": "+2", "start": {"vacant_O_site_in_the_perfect_film": {"its_metals_(and_how_many_O_each_has)": "Ga at 1.85 Å (4 O), Ga at 1.91 Å (4 O), Ga at 2.01 Å (5 O)", "Bader_charge_e": -1.33, "electron's_potential_energy_over_the_mean_at_O_eV": -0.08}}, "search": "12 relaxations at neighbouring places, 36 NEBs and 36 saddles", "hops": [{"hop": "the vacancy moves", "saddles_on_the_way": 4, "at_the_highest": "a rearrangement on the way", "film's_change": {"furthest_move": "O by 1.85 Å", "move_over_0.5_Å": "11 O, 6 Ga and 2 Zn", "bonds_broken": "3 Ga–O and 2 Zn–O", "bonds_made": "1 In–O, 4 Ga–O and 5 Zn–O"}, "saddle": {"its_unstable_mode_moves_most": "O", "moving_O's_metals": "Ga at 1.81 Å (4 O), Zn at 1.96 Å (4 O)", "atoms_within_3.5_Å_of_the_moving_O_xyz": "O 0.00 0.00 0.00; Ga 0.96 -0.59 -1.41; Zn -1.77 -0.79 0.30; Ga 0.80 -1.67 1.79; Zn -0.91 1.91 -1.50; O -0.59 -2.51 0.80; O 1.23 0.26 2.50; O -0.14 -0.21 -2.84; Ga 2.01 1.62 1.31; O 2.37 0.58 -1.70; O -2.76 0.75 0.96; O 1.57 -2.29 -1.55; O 1.64 2.78 -0.08; O -1.23 3.12 -0.07", "imaginary_wavenumber_cm⁻¹": 153}, "end": {"metals_about_the_emptied_site": "GaZn2"}, "end_over_the_start_eV": {"r²SCAN": -0.24, "HSE06": 0.04, "DD-PBE0": 0.16, "HISS": 0.5, "HSE06, relaxed": 0.03}, "barrier's_range_across_methods": {"eV": 0.49, "percent_of_their_mean": 56}, "zero-point_change_eV": -0.11, "rates": {"100 °C": {"prefactor_THz": 450.0, "log10_of_the_rate_per_second": {"r²SCAN": 5.8, "HSE06": 3.6, "DD-PBE0": 2.4, "HISS": -0.7, "HSE06, relaxed": 3.6}, "range_in_decades": 6.6}, "250 °C": {"prefactor_THz": 290.0, "log10_of_the_rate_per_second": {"r²SCAN": 8.2, "HSE06": 6.6, "DD-PBE0": 5.7, "HISS": 3.5, "HSE06, relaxed": 6.6}, "range_in_decades": 4.7}, "400 °C": {"prefactor_THz": 240.0, "log10_of_the_rate_per_second": {"r²SCAN": 9.5, "HSE06": 8.3, "DD-PBE0": 7.6, "HISS": 5.8, "HSE06, relaxed": 8.3}, "range_in_decades": 3.7}}}, {"hop": "the vacancy moves", "saddles_on_the_way": 1, "film's_change": {"furthest_move": "O by 2.06 Å", "move_over_0.5_Å": "9 O, 2 Ga, 2 Zn and 1 In", "bonds_broken": "4 Ga–O and 1 Zn–O", "bonds_made": "2 In–O, 4 Ga–O and 3 Zn–O"}, "saddle": {"its_unstable_mode_moves_most": "O", "moving_O's_metals": "Ga at 1.75 Å (3 O), In at 1.99 Å (4 O)", "atoms_within_3.5_Å_of_the_moving_O_xyz": "O 0.00 0.00 0.00; Ga 0.50 -0.50 -1.60; In 0.31 1.36 1.42; O -0.72 -1.76 -2.02; O 1.21 -1.85 1.92; O 2.41 0.93 1.58; O 1.19 0.60 -2.81; Ga 2.70 -0.91 1.44; O -1.93 -2.57 0.72; Ga -2.49 -1.51 -1.54; Ga -0.35 -2.84 1.68; O -0.09 0.68 3.28; O -3.42 -0.48 -0.32", "imaginary_wavenumber_cm⁻¹": 66}, "end": {"metals_about_the_emptied_site": "InGa2"}, "end_over_the_start_eV": {"r²SCAN": 0.48, "HSE06": 0.83, "DD-PBE0": 0.96, "HISS": 1.32, "HSE06, relaxed": 0.83}, "barrier_eV": {"r²SCAN": 0.92, "HSE06": 1.18, "DD-PBE0": 1.29, "HISS": 1.61}, "barrier's_range_across_methods": {"eV": 0.7, "percent_of_their_mean": 56}, "zero-point_change_eV": -0.13, "rates": {"100 °C": {"prefactor_THz": 7300.0, "log10_of_the_rate_per_second": {"r²SCAN": 3.5, "HSE06": -0.1, "DD-PBE0": -1.6, "HISS": -5.9}, "range_in_decades": 9.4}, "250 °C": {"prefactor_THz": 4100.0, "log10_of_the_rate_per_second": {"r²SCAN": 6.8, "HSE06": 4.3, "DD-PBE0": 3.2, "HISS": 0.1}, "range_in_decades": 6.7}, "400 °C": {"prefactor_THz": 3200.0, "log10_of_the_rate_per_second": {"r²SCAN": 8.7, "HSE06": 6.7, "DD-PBE0": 5.8, "HISS": 3.4}, "range_in_decades": 5.2}}, "notes": ["At the saddle, relaxing in HSE06 led to another structure, with a move of 0.9 Å, so that has no value.", "Its prefactor is unusually large, as the modes are much softer at the saddle. The harmonic rate may be too high."]}, {"hop": "the vacancy moves", "saddles_on_the_way": 5, "film's_change": {"furthest_move": "O by 2.30 Å", "move_over_0.5_Å": "8 O, 6 Ga and 1 In", "bonds_broken": "5 Ga–O", "bonds_made": "2 In–O, 6 Ga–O and 2 Zn–O"}, "saddle": {"its_unstable_mode_moves_most": "O", "moving_O's_metals": "Ga at 1.91 Å (4 O), Zn at 2.08 Å (4 O), In at 2.47 Å (5 O)", "atoms_within_3.5_Å_of_the_moving_O_xyz": "O 0.00 0.00 0.00; Ga -1.64 -0.65 -0.75; Zn 0.30 1.05 -1.78; In -1.28 0.59 2.04; Ga 2.05 -1.22 -0.74; O 0.59 -0.26 2.61; O -1.38 0.19 -2.34; Ga 1.85 0.84 1.83; O -2.66 -0.03 0.65; O 2.77 -0.14 0.60; O 1.78 -0.17 -2.24; Ga 0.68 -2.11 2.00; O 1.22 -2.73 0.27", "imaginary_wavenumber_cm⁻¹": 97}, "end": {"metals_about_the_emptied_site": "Ga2Zn"}, "end_over_the_start_eV": {"r²SCAN": 0.74, "HSE06": 0.93, "DD-PBE0": 0.97, "HISS": 1.16, "HSE06, relaxed": 0.92}, "barrier_eV": {"r²SCAN": 0.99, "HSE06": 1.22, "DD-PBE0": 1.28, "HISS": 1.53, "HSE06, relaxed": 1.21}, "barrier's_range_across_methods": {"eV": 0.54, "percent_of_their_mean": 44}, "zero-point_change_eV": -0.1, "rates": {"100 °C": {"prefactor_THz": 120.0, "log10_of_the_rate_per_second": {"r²SCAN": 0.8, "HSE06": -2.4, "DD-PBE0": -3.3, "HISS": -6.6, "HSE06, relaxed": -2.3}, "range_in_decades": 7.3}, "250 °C": {"prefactor_THz": 75.0, "log10_of_the_rate_per_second": {"r²SCAN": 4.4, "HSE06": 2.2, "DD-PBE0": 1.5, "HISS": -0.8, "HSE06, relaxed": 2.2}, "range_in_decades": 5.2}, "400 °C": {"prefactor_THz": 63.0, "log10_of_the_rate_per_second": {"r²SCAN": 6.4, "HSE06": 4.7, "DD-PBE0": 4.2, "HISS": 2.4, "HSE06, relaxed": 4.7}, "range_in_decades": 4.1}}}]}, {"charge": "0", "start": {"vacant_O_site_in_the_perfect_film": {"its_metals_(and_how_many_O_each_has)": "Ga at 1.85 Å (4 O), Ga at 1.91 Å (4 O), Ga at 2.01 Å (5 O)", "Bader_charge_e": -1.33, "electron's_potential_energy_over_the_mean_at_O_eV": -0.08}, "trapped_electrons": {"of_the_highest_filled_level": "Ga with 3 O has 18% (and gains 0.61 e), Ga with 3 O has 18% (and gains 0.58 e)", "closest_of_those_metals": "Ga–Ga at 2.49 Å, against 3.24 in the perfect film"}}, "search": "13 relaxations at neighbouring places, 18 NEBs and 22 saddles", "ionising": "It can give electrons to the conduction band. In r²SCAN the lowest such way found has its top 0.95 eV over the start. That is only an upper bound, and has no rate, since the band lies well over its true edge at this k-point. That way is lower than any hop that was found at this charge, so in r²SCAN it would probably ionise first.", "hops": [{"hop": "the O about it rearrange, while its electrons stay on the same two metals", "saddles_on_the_way": 1, "film's_change": {"furthest_move": "O by 2.40 Å", "move_over_0.5_Å": "5 O and 4 Ga", "bonds_broken": "1 Ga–O and 1 Zn–O", "bonds_made": "1 In–O and 3 Ga–O"}, "saddle": {"its_unstable_mode_moves_most": "O", "moving_O's_metals": "Ga at 1.82 Å (3 O), Ga at 1.97 Å (5 O)", "imaginary_wavenumber_cm⁻¹": 126}, "end": {"trapped_electrons": "weren't traced to particular atoms", "metals_about_the_emptied_site": "Ga2Zn"}, "end_over_the_start_eV": {"r²SCAN": 0.35, "HSE06": 0.48, "DD-PBE0": 0.52, "HISS": 0.66, "HSE06, relaxed": 0.45}, "barrier's_range_across_methods": {"eV": 0.41, "percent_of_their_mean": 29}, "zero-point_change_eV": -0.08, "rates": {"100 °C": {"prefactor_THz": 64.0, "log10_of_the_rate_per_second": {"r²SCAN": -2.9, "HSE06": -5.0, "DD-PBE0": -6.0, "HISS": -8.4, "HSE06, relaxed": -5.0}, "range_in_decades": 5.5}, "250 °C": {"prefactor_THz": 46.0, "log10_of_the_rate_per_second": {"r²SCAN": 1.8, "HSE06": 0.2, "DD-PBE0": -0.5, "HISS": -2.2, "HSE06, relaxed": 0.2}, "range_in_decades": 3.9}, "400 °C": {"prefactor_THz": 40.0, "log10_of_the_rate_per_second": {"r²SCAN": 4.4, "HSE06": 3.2, "DD-PBE0": 2.6, "HISS": 1.3, "HSE06, relaxed": 3.2}, "range_in_decades": 3.1}}}]}], "note_on_the_runs": "A run of rough relaxations has up to four, with the time of all and the steps of the longest.", "run_times": ["rough r²SCAN relaxations of a search, in our DFT code, 14 runs (173 atoms): 63 to 1,589 s each on 4 vCPUs (AMD EPYC, Intel Xeon).", "rough r²SCAN bands, with their saddles and descents, in our DFT code, 79 runs (173 atoms): 225 to 7,317 s each on 4 vCPUs (AMD EPYC, Intel Xeon).", "rough r²SCAN bands, with their saddles and descents, in our DFT code, 21 runs (173 atoms): 242 to 2,376 s each on 8 vCPUs (AMD EPYC, AMD EPYC 9755, Intel Xeon).", "rough r²SCAN bands, with their saddles and descents, in our DFT code, 6 runs (173 atoms): 24 to 42 s each on one H100.", "r²SCAN saddle search and single point, in our DFT code, 5 runs (173 atoms): 14 to 19 s each on one H100.", "single points in HSE06, DD-PBE0, HISS, with the search for lower states, in our DFT code, 8 runs (173 atoms): 39 to 52 s each on one H100.", "HSE06 saddle search and single point, in our DFT code, 4 runs (173 atoms): 28 to 82 s each on one H100.", "r²SCAN relaxation and single point, in our DFT code, 4 runs (173 atoms): 12 to 17 s each on one H100.", "HSE06 relaxation and single point, in our DFT code, 4 runs (173 atoms): 23 to 28 s each on one H100.", "the whole cell's rough r²SCAN force constants, by finite differences, in our DFT code, 9 runs (173 atoms): 182 to 232 s each on one H100.", "single points in r²SCAN, HSE06, DD-PBE0, HISS, with the search for lower states, in our DFT code, 5 runs (173 atoms): 43 to 61 s each on one H100."]}